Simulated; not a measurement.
{"formula": "Sc2Ni12As7", "space_group": "P-6", "property": "orbital make-up of the electronic states", "method": {"name": "r²SCAN, with Löwdin's projections of the states", "program": "our DFT code", "known_error": "In our tests on 61 crystals, our DFT code and VASP agreed within 0.05 eV on a centre and 1 point on a share nine times in ten, but another choice of orbitals often changes a share by 10 to 60% of itself, and typically moves a centre by 0.1 eV, or by 0.3 for an early metal's d and 0.7 for a metal's p."}, "notes": ["Our DFT code projects the states on free atoms' orbitals, made orthogonal by Löwdin's method, and our own script averages over energy, so counts and shares are approximate.", "A shell's centre is the mean energy of the middle 80% of its filled states, over all its element's atoms, and its marks are the means around their 10% and 90% points. Its count includes its share of the bonds, so a formally empty shell has one too.", "Energies are from the Fermi level, and states are counted down to −12 eV, or −17 for Sc 3d, As 4s and As 4p. A shell may have gaps between its marks, so its centre is a mean and needn't be a level. Weight in a distant band can pull a mark far out, and the centre too.", "Densities of states are of both spins, and are converged to about 5%, except beside narrow peaks and in dips. Those at the Fermi level are averaged over about 0.1 eV, so beside a steep edge they take in its tail.", "The rest of the states lies in shells that aren't named, such as most elements' outer s, or in no orbital, as between the atoms. Most metals' empty p shells aren't projected on, so their neighbours' counts and shares take in part of that weight.", "The d shell of Sc is wide enough to take in part of the neighbours' states, so its weight in the filled states and at the Fermi level can be too high."], "values": {"filled_shells": {"Sc 3d": {"electrons_per_atom": 2.0, "centre_eV": -2.54, "lower_mark_eV": -7.8, "upper_mark_eV": -0.2}, "Ni 3d": {"electrons_per_atom": 8.9, "centre_eV": -2.22, "lower_mark_eV": -4.2, "upper_mark_eV": -0.9}, "As 4s": {"electrons_per_atom": 1.6, "centre_eV": -12.77, "lower_mark_eV": -13.7, "upper_mark_eV": -8.8}, "As 4p": {"electrons_per_atom": 3.9, "centre_eV": -5.18, "lower_mark_eV": -7.2, "upper_mark_eV": -2.0}}, "states_at_the_fermi_level_per_eV_per_atom": 0.58, "mean_states_per_eV_per_atom_in_ranges_from_the_fermi_level": {"−1.5 to 0 eV": 0.91, "−0.3 to 0 eV": 0.74, "0 to 0.3 eV": 0.41, "0 to 1.5 eV": 0.45}, "shares_at_the_fermi_level_percent": {"Ni 3d": 64, "As 4p": 19, "Sc 3d": 11, "As 4s": 1, "the rest": 4}, "states_at_the_fermi_level_per_eV_per_atom_of_its_element": {"Sc 3d": 0.68, "Ni 3d": 0.65, "As 4s": 0.026, "As 4p": 0.32}}, "structure": {"cell": {"a": 9.255, "c": 3.708}, "sites": [["Sc", "1a", 0, 0, 0], ["Sc", "1d", "1/3", "2/3", 0.5], ["Ni", "3j", 0.1042, 0.3921, 0], ["Ni", "3j", 0.3869, 0.2082, 0], ["Ni", "3k", 0.046, 0.7622, 0.5], ["Ni", "3k", 0.5451, 0.117, 0.5], ["As", "1e", "2/3", "1/3", 0], ["As", "3j", 0.0773, 0.6222, 0], ["As", "3k", 0.253, 0.0369, 0.5]], "relaxed_in": "r²SCAN", "starting_structure": "a guess, made by putting other elements into another crystal's structure, and relaxing or resizing it with learned potentials"}, "ground_state": {"method": "r²SCAN", "program": "our DFT code", "energy_above_hull_meV_per_atom": 0, "magnetic_order": "none"}, "notes_on_the_results": {"notes": ["Within 1.5 eV of the Fermi level the density of states, per eV and atom and averaged over about 0.1 eV, is highest (2.10) at the lower end of that range. Within 1.5 eV of the Fermi level it is lowest (0.31) at the upper end of that range."]}, "run_times": {"this_property": ["Our DFT code, r²SCAN single point with density of states (21 atoms, 250 k-points, 1,152-point k-mesh for the density of states): 2.3 min on 16 vCPUs (Intel Xeon)."]}}